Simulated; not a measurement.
{"material": "I-42m Cu₂CdSnS₄(001) on Pbca PdS₂(001)", "family": "junctions of semiconductors and insulators", "design": {"substrate": "PdS2", "film": "Cu2CdSnS4", "fit": 1}, "method": "One abrupt interface between two stoichiometric slabs in vacuum, at 0 K, with the film strained to the substrate. Indices are on the axes of each space group's standard setting. Each crystal was relaxed beforehand in r²SCAN+rVV10 in VASP. The learned potential PET-MAD ranked its faces and endings, and with D3 chose the arrangement, and but for magnetic metals and some other magnets set the film's thinning and inner displacements and each slab's far face, which DFT holds as they are. r²SCAN+rVV10 in our DFT code (PAW, 480 eV, dipole correction) relaxed up to 6 Å on each side of the interface, and the same atoms of each slab alone, for up to three pairs of endings. The values are those of the pair with the highest work of separation less the cost of its two cuts, which is the potential's less what the bare slabs gain in DFT. Band edges are those of the unstrained bulk crystals in HSE06, plus any spin–orbit shift from r²SCAN in VASP, lined up by the atoms' potentials in each slab's middle, and followed to the interface along any field there.", "check_against_measurements": {"summary": "The valence offsets were compared with published measurements on 103 pairs, whatever face was measured, and the conduction offsets on 40, many of them derived from measured gaps. They were 0.91 and 0.93 eV off (root mean square). Half of the valence offsets were within 0.38 eV, but 19 missed by over 1 eV, and the worst by 3.9 eV. Sorted afterwards, those with a face that is said to be made neutral by a partly filled plane, or with a warning of a field, did no better than predicting no change, and those with a gap of over 6 eV were about 1.2 eV off. The work and the dipole are unchecked. About a fifth of the library was added after this comparison: most of its magnets, ordered alloys and semimetals, every crystal of over 24 atoms, and those with Pr, Nd or a noble gas.", "properties": {"valence offset": {"bar": "missed, with a mean error in a change of 0.92 eV, against a bar of 0.35 and 1.76 for predicting no change", "least_change_taken_as_resolved": "0.95 eV"}, "conduction offset": {"bar": "missed, with a mean error in a change of 0.70 eV, against a bar of 0.35 and 1.42 for predicting no change", "least_change_taken_as_resolved": "0.95 eV"}}}, "warnings": ["Nothing tests how far the two crystals would react in time, or whether this interface could be grown. Other faces, endings or oxygen contents can give very different values."], "caution": "Some of these results are doubtful; see the notes after them.", "substrate": {"formula": "PdS2", "space_group": "Pbca", "lattice_lengths_A": [5.48, 5.559, 7.543], "face": "(001)", "cells_in_the_ending": 1, "outer_planes_before_relaxing": "S₂, Pd₂ at 0.6 Å, S₂ at 1.2 Å", "on_the_relaxed_bare_face": "each element's outermost atom lies at a depth of 0.0 Å for S and 0.7 Å for Pd", "hse06_gap_eV": 0.91, "r2scan_rvv10_gap_without_spin_orbit_coupling_eV": 0.12, "spin_orbit_coupling_included": true, "bare_ionisation_energy_eV": 5.35, "bare_electron_affinity_eV": 4.44}, "film": {"formula": "Cu2CdSnS4", "space_group": "I-42m", "lattice_lengths_A": [5.559, 5.559, 10.857], "face": "(001)", "cells_in_the_ending": 1, "outer_planes_before_relaxing": "Cu, S₂ at 1.2 Å, CdSn at 2.7 Å (the cut goes through a plane of Cu₂, and leaves it partly filled, with Cu)", "on_the_relaxed_bare_face": "each element's outermost atom lies at a depth of 0.0 Å for Cu, 0.1 Å for S, 1.6 Å for Cd and 1.6 Å for Sn", "note": "The lattice lengths are the unstrained crystal's, and the bare levels the strained film's.", "hse06_gap_eV": 1.07, "r2scan_rvv10_gap_without_spin_orbit_coupling_eV": 0.29, "spin_orbit_coupling_included": true, "bare_ionisation_energy_eV": 5.59, "bare_electron_affinity_eV": 4.52}, "fit": "1 cell of Cu₂CdSnS₄(001) on 1 of PdS₂(001), with [100] along [100], in 30.5 Å² and 76 atoms; the film is strained by +0.0% and −1.4% in the plane and +1.1% along its normal", "values": {"valence_offset_eV": -0.06, "conduction_offset_eV": 0.11, "work_of_separation_J_per_m2": 0.48, "shortest_distance_across_A": 2.3, "interface_dipole_eV": 0.18, "alignment": "between types I and II, as the two valence edges are nearly level"}, "standard_errors": {}, "definitions": {"valence_offset_eV": "The film's valence edge less the substrate's.", "conduction_offset_eV": "The film's conduction edge less the substrate's.", "work_of_separation_J_per_m2": "The energy to part the interface into two relaxed slabs, with the film still strained.", "shortest_distance_across_A": "The shortest distance between an atom of the substrate and one of the film.", "interface_dipole_eV": "How far joining raises the film's levels against the substrate's, from where a common vacuum level puts them."}, "search": ["the learned potential PET-MAD, with D3's dispersion, relaxed 32 placings, and has a work of separation of 0.51 J/m² for this one", "PdS₂ ends, before relaxing and in one cell of its face, in S₂, Pd₂ at 0.6 Å, S₂ at 1.2 Å", "Cu₂CdSnS₄ ends, before relaxing and in one cell of its face, in Cu, S₂ at 1.2 Å, CdSn at 2.7 Å (the cut goes through a plane of Cu₂, and leaves it partly filled, with Cu)"], "other_endings": [], "bonding": "shortest distance across 2.30 Å (Cu–S, the film's atom first); contacts within 1.17 times their covalent radii and 0.7 Å of both atoms' shortest: Cu–S 3.3 per nm² at 2.30 Å", "structure": {"cell_A": [[5.48, 0.0, 0.0], [0.0, 5.559, 0.0], [0.0, 0.0, 61.44]], "symbols": "S S Pd Pd S S S S Pd Pd S S S S Pd Pd S S S S Pd Pd S S S S Pd Pd S S S S Pd Pd S S Cu S S Cd Sn S S Cu Cu S S Cd Sn S S Cu Cu S S Cd Sn S S Cu Cu S S Cd Sn S S Cu Cu S S Cd Sn S S Cu", "substrate_atoms": 36, "positions_from_the_learned_potential_A": [[4.91, 4.93, 6.83], [3.31, 2.15, 6.83], [2.75, 5.54, 7.47], [5.47, 2.76, 7.48], [0.58, 0.6, 8.06], [2.16, 3.38, 8.06], [3.32, 0.61, 10.57], [4.9, 3.39, 10.57], [0.0, 0.0, 11.18], [2.74, 2.78, 11.18], [2.17, 4.95, 11.79], [0.57, 2.17, 11.79], [4.91, 4.95, 14.33], [3.31, 2.17, 14.33], [2.74, 0.0, 14.95], [0.0, 2.78, 14.95], [0.57, 0.61, 15.56], [2.17, 3.39, 15.56], [3.31, 0.61, 18.1], [4.91, 3.39, 18.1], [0.0, 0.0, 18.72], [2.74, 2.78, 18.72], [2.17, 4.95, 19.34], [0.57, 2.17, 19.34], [4.91, 4.95, 21.87], [3.31, 2.17, 21.87], [2.74, 5.56, 22.48], [5.48, 2.78, 22.49], [0.58, 0.62, 23.1], [2.16, 3.4, 23.1], [3.32, 0.62, 25.63], [4.9, 3.38, 25.61], [5.48, 5.56, 26.21], [2.74, 2.77, 26.23], [2.15, 4.93, 26.84], [0.57, 2.16, 26.85], [1.44, 0.25, 54.61], [0.02, 1.82, 54.54], [2.87, 4.24, 54.54], [4.19, 0.25, 53.02], [1.45, 3.03, 52.99], [0.12, 4.37, 51.45], [2.78, 1.68, 51.45], [4.19, 3.03, 50.26], [1.45, 0.25, 50.27], [2.86, 4.46, 49.05], [0.04, 1.59, 49.05], [1.45, 3.03, 47.52], [4.19, 0.24, 47.52], [2.87, 1.59, 45.98], [0.04, 4.46, 45.98], [1.45, 0.25, 44.77], [4.19, 3.03, 44.78], [0.12, 1.69, 43.56], [2.78, 4.37, 43.56], [4.19, 0.25, 42.03], [1.45, 3.02, 42.03], [0.13, 4.37, 40.5], [2.78, 1.68, 40.5], [4.19, 3.03, 39.28], [1.45, 0.25, 39.29], [2.86, 4.46, 38.07], [0.04, 1.59, 38.07], [1.45, 3.03, 36.54], [4.19, 0.24, 36.54], [2.87, 1.59, 35.01], [0.04, 4.46, 35.01], [1.46, 0.24, 33.8], [4.19, 3.02, 33.79], [0.14, 1.67, 32.61], [2.78, 4.37, 32.6], [4.18, 0.27, 31.06], [1.45, 3.02, 31.07], [0.05, 4.3, 29.59], [2.87, 1.82, 29.53], [1.65, 0.1, 28.95]], "relaxed_positions_A": [[4.91, 4.93, 6.83], [3.31, 2.15, 6.83], [2.75, 5.54, 7.47], [5.47, 2.76, 7.48], [0.58, 0.6, 8.06], [2.16, 3.38, 8.06], [3.32, 0.61, 10.57], [4.9, 3.39, 10.57], [0.0, 0.0, 11.18], [2.74, 2.78, 11.18], [2.17, 4.95, 11.79], [0.57, 2.17, 11.79], [4.91, 4.95, 14.33], [3.31, 2.17, 14.33], [2.74, 0.0, 14.95], [0.0, 2.78, 14.95], [0.57, 0.61, 15.56], [2.17, 3.39, 15.56], [3.31, 0.61, 18.1], [4.91, 3.39, 18.1], [0.0, 0.0, 18.72], [2.74, 2.78, 18.72], [2.17, 4.95, 19.34], [0.57, 2.17, 19.34], [4.91, 4.95, 21.87], [3.31, 2.17, 21.87], [2.74, 5.56, 22.49], [5.48, 2.78, 22.49], [0.58, 0.62, 23.11], [2.16, 3.4, 23.11], [3.33, 0.61, 25.61], [4.9, 3.38, 25.62], [5.49, 5.55, 26.21], [2.74, 2.76, 26.24], [2.17, 4.93, 26.86], [0.57, 2.15, 26.86], [1.45, 0.25, 54.62], [0.02, 1.82, 54.54], [2.87, 4.24, 54.54], [4.19, 0.24, 53.02], [1.45, 3.03, 52.99], [0.12, 4.37, 51.45], [2.78, 1.68, 51.45], [4.19, 3.02, 50.26], [1.45, 0.25, 50.28], [2.86, 4.46, 49.05], [0.04, 1.59, 49.05], [1.45, 3.02, 47.52], [4.19, 0.24, 47.52], [2.87, 1.59, 45.98], [0.04, 4.46, 45.98], [1.45, 0.25, 44.77], [4.19, 3.03, 44.78], [0.12, 1.68, 43.56], [2.78, 4.36, 43.56], [4.19, 0.25, 42.03], [1.45, 3.02, 42.03], [0.13, 4.37, 40.5], [2.78, 1.68, 40.5], [4.19, 3.03, 39.29], [1.45, 0.25, 39.29], [2.86, 4.46, 38.08], [0.04, 1.59, 38.08], [1.45, 3.02, 36.54], [4.19, 0.24, 36.55], [2.87, 1.59, 35.01], [0.04, 4.46, 35.01], [1.46, 0.24, 33.81], [4.19, 3.03, 33.8], [0.13, 1.68, 32.61], [2.78, 4.37, 32.6], [4.18, 0.27, 31.07], [1.44, 3.02, 31.08], [0.04, 4.3, 29.57], [2.88, 1.82, 29.52], [1.63, 0.12, 28.96]], "largest_force_eV_per_A": 0.037}, "notes_on_the_results": {"known_limit": "Our DFT code often warns that a k-mesh, which is shifted off Γ, lacks the crystal's symmetry. For 107 bulk crystals with that warning, the HSE06 gaps were within 0.1 eV of VASP's. Its effect on the slabs is untested. ", "warnings": ["Cu₂CdSnS₄'s bare levels, and so the dipole, are those of its partly filled plane, and may be far from a real surface's. So may the line-up, where the crystals hardly bond."]}, "run_times": ["structure search with the learned potential PET-MAD and D3 (76 atoms): 159 s on 16 vCPUs (AMD EPYC).", "r²SCAN+rVV10 potentials and edges of a bulk crystal in our DFT code, 2 runs (8 to 12 atoms): 5 s each on 16 vCPUs (AMD EPYC).", "HSE06 band edges of a bulk crystal in our DFT code, 2 runs (8 to 12 atoms): 8 to 10 s each on 16 vCPUs (AMD EPYC).", "r²SCAN+rVV10 relaxation of a slab in our DFT code, 3 runs (36 to 76 atoms): 41 to 345 s each on 16 vCPUs (AMD EPYC, Intel Xeon).", "r²SCAN+rVV10 single point of a slab in our DFT code, 3 runs (36 to 76 atoms): 16 to 124 s each on 16 vCPUs (AMD EPYC, Intel Xeon)."]}